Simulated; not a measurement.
{"series": "Wet etching by H₂F₃⁻, with 3 further water molecules: Si–OSi(OH)₃, with OH or CH₃ on the centre", "what_changes": "the number of CH₃ groups on the centre", "about": "These values are gathered from the members' own records, and the series may have further members that aren't given here. A pair of members is compared in the methods that have both. The methods disagree on it if two put it in opposite orders, each by more than any stated margin, and it's otherwise too close to tell if one is within that margin. Signs are counted likewise. A percentage is null where the mean size is within the margin. Agreement between methods doesn't show that they're right.", "quantities": [{"quantity": "the free-energy barrier at 25 °C, in kJ/mol, as the largest rise from the separate reactants, their complex or an intermediate", "methods_and_checks": ["Each cluster is a free molecule, whose name gives the bond that breaks after a dash, or as atoms 1 and 2 of its SMILES, and one step's rate isn't a film's etch rate. The functionals' values are def2-TZVPD single points by PySCF 2.15.1, in SMD water unless another continuum is named, on B3LYP-D4's structures, which a learned potential proposed, and with B3LYP-D4's vibrations. Any CCSD(T) is Psi4 1.11's DLPNO, with MP2's correction to the basis limit and ωB97M-V's solvation. The separate reactants are the cluster alone, and the etchant with its waters, each at 1 mol/L but for water, which is pure. Every method's barrier is along the path whose top is the lowest found by ωB97M-V, though it may start from a minimum beside that path, and every method's highest free energy is on that same path, which needn't be the lowest by the other methods. These calculations missed their check against measurements. ωB97M-V's barriers are 13 kJ/mol (17%) off on average for molecules in water, and order 49 of 53 clearly different pairs rightly, but its differences are about as far off as the measured ones are large. Against films' etch rates it's 27 kJ/mol (30%) off for Si, Ge and their compounds, and 44 (54%) too low for metals' oxides. It orders only 24 of 35 clear pairs of films rightly, and wrongly makes nitride faster than silica in dilute HF, and Ge slower than Si in H₂O₂."], "members": [{"member": "Si(OH)₃–OSi(OH)₃", "note": "Associative.", "ωB97M-V": 35.8, "PBE0-D3(BJ)": 41.7, "r²SCAN-D4": 40.8, "LC-ωPBE-D3(BJ)": 40.0, "ωB97M-V in C-PCM": 39.1}, {"member": "Si(CH₃)(OH)₂–OSi(OH)₃", "note": "Associative.", "ωB97M-V": 61.4, "PBE0-D3(BJ)": 66.5, "r²SCAN-D4": 61.8, "LC-ωPBE-D3(BJ)": 67.1, "ωB97M-V in C-PCM": 68.1}, {"member": "Si(CH₃)₂(OH)–OSi(OH)₃", "note": "Associative.", "ωB97M-V": 65.1, "PBE0-D3(BJ)": 79.5, "r²SCAN-D4": 77.2, "LC-ωPBE-D3(BJ)": 74.8, "ωB97M-V in C-PCM": 68.4}, {"member": "Si(CH₃)₃–OSi(OH)₃", "note": "Direct.", "ωB97M-V": 75.7, "PBE0-D3(BJ)": 88.0, "r²SCAN-D4": 73.5, "LC-ωPBE-D3(BJ)": 87.6, "ωB97M-V in C-PCM": 86.5}], "agreement": {"margin": 4.0, "all methods": {"on_each_member's_sign": {"agree": 4, "disagree": 0}, "on_each_pair's_order": {"agree": 4, "disagree": 0, "too_close_to_tell": 2}}, "PBE0-D3(BJ) against ωB97M-V": {"on_each_member's_sign": {"agree": 4, "disagree": 0}, "on_each_pair's_order": {"agree": 5, "disagree": 0, "too_close_to_tell": 1}, "mean_difference": 9.43, "mean_absolute_difference_as_percent_of_the_mean_size": 15.8, "mean_absolute_difference_in_changes_between_members_as_percent_of_their_mean_size": 27.8}, "r²SCAN-D4 against ωB97M-V": {"on_each_member's_sign": {"agree": 4, "disagree": 0}, "on_each_pair's_order": {"agree": 4, "disagree": 0, "too_close_to_tell": 2}, "mean_difference": 3.83, "mean_absolute_difference_as_percent_of_the_mean_size": 8.3, "mean_absolute_difference_in_changes_between_members_as_percent_of_their_mean_size": 38.5}, "LC-ωPBE-D3(BJ) against ωB97M-V": {"on_each_member's_sign": {"agree": 4, "disagree": 0}, "on_each_pair's_order": {"agree": 5, "disagree": 0, "too_close_to_tell": 1}, "mean_difference": 7.87, "mean_absolute_difference_as_percent_of_the_mean_size": 13.2, "mean_absolute_difference_in_changes_between_members_as_percent_of_their_mean_size": 22.0}, "ωB97M-V in C-PCM against ωB97M-V": {"on_each_member's_sign": {"agree": 4, "disagree": 0}, "on_each_pair's_order": {"agree": 5, "disagree": 0, "too_close_to_tell": 1}, "mean_difference": 6.03, "mean_absolute_difference_as_percent_of_the_mean_size": 10.1, "mean_absolute_difference_in_changes_between_members_as_percent_of_their_mean_size": 21.0}}}, {"quantity": "the path's highest free energy above the separate reactants at 25 °C, in kJ/mol", "methods_and_checks": ["Each cluster is a free molecule, whose name gives the bond that breaks after a dash, or as atoms 1 and 2 of its SMILES, and one step's rate isn't a film's etch rate. The functionals' values are def2-TZVPD single points by PySCF 2.15.1, in SMD water unless another continuum is named, on B3LYP-D4's structures, which a learned potential proposed, and with B3LYP-D4's vibrations. Any CCSD(T) is Psi4 1.11's DLPNO, with MP2's correction to the basis limit and ωB97M-V's solvation. The separate reactants are the cluster alone, and the etchant with its waters, each at 1 mol/L but for water, which is pure. Every method's barrier is along the path whose top is the lowest found by ωB97M-V, though it may start from a minimum beside that path, and every method's highest free energy is on that same path, which needn't be the lowest by the other methods. These calculations missed their check against measurements. ωB97M-V's barriers are 13 kJ/mol (17%) off on average for molecules in water, and order 49 of 53 clearly different pairs rightly, but its differences are about as far off as the measured ones are large. Against films' etch rates it's 27 kJ/mol (30%) off for Si, Ge and their compounds, and 44 (54%) too low for metals' oxides. It orders only 24 of 35 clear pairs of films rightly, and wrongly makes nitride faster than silica in dilute HF, and Ge slower than Si in H₂O₂."], "members": [{"member": "Si(OH)₃–OSi(OH)₃", "ωB97M-V": 32.0, "PBE0-D3(BJ)": 33.2, "r²SCAN-D4": 24.4, "LC-ωPBE-D3(BJ)": 40.0, "ωB97M-V in C-PCM": 38.5}, {"member": "Si(CH₃)(OH)₂–OSi(OH)₃", "ωB97M-V": 61.1, "PBE0-D3(BJ)": 61.3, "r²SCAN-D4": 49.5, "LC-ωPBE-D3(BJ)": 67.1, "ωB97M-V in C-PCM": 68.1}, {"member": "Si(CH₃)₂(OH)–OSi(OH)₃", "ωB97M-V": 62.6, "PBE0-D3(BJ)": 72.7, "r²SCAN-D4": 62.6, "LC-ωPBE-D3(BJ)": 74.8, "ωB97M-V in C-PCM": 68.4}, {"member": "Si(CH₃)₃–OSi(OH)₃", "ωB97M-V": 75.7, "PBE0-D3(BJ)": 88.0, "r²SCAN-D4": 73.5, "LC-ωPBE-D3(BJ)": 87.6, "ωB97M-V in C-PCM": 86.5}], "agreement": {"margin": 4.0, "all methods": {"on_each_member's_sign": {"agree": 4, "disagree": 0}, "on_each_pair's_order": {"agree": 5, "disagree": 0, "too_close_to_tell": 1}}, "PBE0-D3(BJ) against ωB97M-V": {"on_each_member's_sign": {"agree": 4, "disagree": 0}, "on_each_pair's_order": {"agree": 5, "disagree": 0, "too_close_to_tell": 1}, "mean_difference": 5.95, "mean_absolute_difference_as_percent_of_the_mean_size": 10.3, "mean_absolute_difference_in_changes_between_members_as_percent_of_their_mean_size": 34.1}, "r²SCAN-D4 against ωB97M-V": {"on_each_member's_sign": {"agree": 4, "disagree": 0}, "on_each_pair's_order": {"agree": 5, "disagree": 0, "too_close_to_tell": 1}, "mean_difference": -5.35, "mean_absolute_difference_as_percent_of_the_mean_size": 9.2, "mean_absolute_difference_in_changes_between_members_as_percent_of_their_mean_size": 30.3}, "LC-ωPBE-D3(BJ) against ωB97M-V": {"on_each_member's_sign": {"agree": 4, "disagree": 0}, "on_each_pair's_order": {"agree": 5, "disagree": 0, "too_close_to_tell": 1}, "mean_difference": 9.52, "mean_absolute_difference_as_percent_of_the_mean_size": 16.5, "mean_absolute_difference_in_changes_between_members_as_percent_of_their_mean_size": 17.0}, "ωB97M-V in C-PCM against ωB97M-V": {"on_each_member's_sign": {"agree": 4, "disagree": 0}, "on_each_pair's_order": {"agree": 5, "disagree": 0, "too_close_to_tell": 1}, "mean_difference": 7.52, "mean_absolute_difference_as_percent_of_the_mean_size": 13.0, "mean_absolute_difference_in_changes_between_members_as_percent_of_their_mean_size": 11.7}}}]}